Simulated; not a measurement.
{"series": "Adsorption of water and the alcohols, ROH, on bare monoclinic HfO₂(001), beyond DFT", "what_changes": "the group R", "about": "These values are gathered from the members' own records, and the series may have further members that aren't given here. A pair of members is compared in the methods that have both. The methods disagree on it if two put it in opposite orders, each by more than any stated margin, and it's otherwise too close to tell if one is within that margin. Signs are counted likewise. A percentage is null where the mean size is within the margin. Agreement between methods doesn't show that they're right.", "quantities": [{"quantity": "adsorption energy, in eV", "methods_and_checks": ["Plane-wave PAW DFT, with one adsorbate in a periodic slab's cell. A learned potential proposed the poses, r²SCAN+rVV10 relaxed the best, and the other functionals took its lowest structure, which they relaxed again on metals and left as it was elsewhere, so another form may be lower in them. Each value is for the lowest structure found in which the adsorbate stays whole, counted from the clean slab and the free adsorbate, and is negative for binding. A member that reacted in every start, or in effect in its lowest structure, is missing. Reactions weren't searched for and no barrier was calculated, so a member with no remark on a lower product may be only metastable too. Members can also differ in their cell, as each one's coverage shows, and unlike surfaces in their slab's thickness and in how fully they're ended. The methods beyond DFT are single points on r²SCAN+rVV10's structures. The RPA takes the whole slab and PBEsol's orbitals, and rSE adds renormalised single excitations. A CCSD(T)-corrected value is RPA+rSE's on the slab, or failing that r²SCAN+rVV10's, plus CCSD(T)'s difference from it on a capped cluster."], "members": [{"member": "H2O", "note": "0.9 per nm²; O bonded to the surface's Hf at 2.30 Å, hydrogen-bonded; counted from a metastable form of the clean slab; the search also met a lower product of a reaction, at -2.58 eV in r²SCAN+rVV10; in RPA+rSE its class is unchecked against measurements", "RPA+rSE": -1.62, "RPA": -1.45, "r²SCAN+rVV10": -1.64, "rev-vdW-DF2": -1.41, "RPBE-D3": -1.13, "HSE06-D3": -1.51, "ωB97M-V": -1.61}, {"member": "EtOH", "note": "0.9 per nm²; O bonded to the surface's Hf at 2.32 Å, hydrogen-bonded; counted from a metastable form of the clean slab; the search also met a lower product of a reaction, at -2.78 eV in r²SCAN+rVV10; in RPA+rSE its class is unchecked against measurements", "RPA+rSE": -1.9, "RPA": -1.7, "r²SCAN+rVV10": -1.87, "rev-vdW-DF2": -1.62, "RPBE-D3": -1.35, "HSE06-D3": -1.77, "ωB97M-V": -1.88}], "agreement": {"margin": 0.05, "all methods": {"on_each_member's_sign": {"agree": 2, "disagree": 0}, "on_each_pair's_order": {"agree": 1, "disagree": 0}}, "RPA against RPA+rSE": {"on_each_member's_sign": {"agree": 2, "disagree": 0}, "on_each_pair's_order": {"agree": 1, "disagree": 0}, "mean_difference": 0.185, "mean_absolute_difference_as_percent_of_the_mean_size": 10.5, "mean_absolute_difference_in_changes_between_members_as_percent_of_their_mean_size": 10.7}, "r²SCAN+rVV10 against RPA+rSE": {"on_each_member's_sign": {"agree": 2, "disagree": 0}, "on_each_pair's_order": {"agree": 1, "disagree": 0}, "mean_difference": 0.005, "mean_absolute_difference_as_percent_of_the_mean_size": 1.4, "mean_absolute_difference_in_changes_between_members_as_percent_of_their_mean_size": 17.9}, "rev-vdW-DF2 against RPA+rSE": {"on_each_member's_sign": {"agree": 2, "disagree": 0}, "on_each_pair's_order": {"agree": 1, "disagree": 0}, "mean_difference": 0.245, "mean_absolute_difference_as_percent_of_the_mean_size": 13.9, "mean_absolute_difference_in_changes_between_members_as_percent_of_their_mean_size": 25.0}, "RPBE-D3 against RPA+rSE": {"on_each_member's_sign": {"agree": 2, "disagree": 0}, "on_each_pair's_order": {"agree": 1, "disagree": 0}, "mean_difference": 0.52, "mean_absolute_difference_as_percent_of_the_mean_size": 29.5, "mean_absolute_difference_in_changes_between_members_as_percent_of_their_mean_size": 21.4}, "HSE06-D3 against RPA+rSE": {"on_each_member's_sign": {"agree": 2, "disagree": 0}, "on_each_pair's_order": {"agree": 1, "disagree": 0}, "mean_difference": 0.12, "mean_absolute_difference_as_percent_of_the_mean_size": 6.8, "mean_absolute_difference_in_changes_between_members_as_percent_of_their_mean_size": 7.1}, "ωB97M-V against RPA+rSE": {"on_each_member's_sign": {"agree": 2, "disagree": 0}, "on_each_pair's_order": {"agree": 1, "disagree": 0}, "mean_difference": 0.015, "mean_absolute_difference_as_percent_of_the_mean_size": 0.9, "mean_absolute_difference_in_changes_between_members_as_percent_of_their_mean_size": 3.6}}}]}